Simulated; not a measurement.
{"material": "Fd-3m Gd₂Ti₂O₇(100) on F-43m BN(100)", "family": "junctions of semiconductors and insulators", "design": {"substrate": "BN F-43m", "film": "Gd2Ti2O7", "fit": 1}, "method": "One abrupt interface between two stoichiometric slabs in vacuum, at 0 K, with the film strained to the substrate. Indices are on the axes of each space group's standard setting. Each crystal was relaxed beforehand in r²SCAN+rVV10 in VASP. The learned potential PET-MAD ranked its faces and endings, and with D3 chose the arrangement, and but for magnetic metals and some other magnets set the film's thinning and inner displacements and each slab's far face, which DFT holds as they are. r²SCAN+rVV10 in our DFT code (PAW, 480 eV, dipole correction) relaxed up to 6 Å on each side of the interface, and the same atoms of each slab alone, for up to three pairs of endings. The values are those of the pair with the highest work of separation less the cost of its two cuts, which is the potential's less what the bare slabs gain in DFT. That pair's bare film is then compared, by its shape, with a table, made once beforehand, of the substrates that this library's calculations relaxed for the same cut of its face. Here the most like of them lies clearly above the lowest in a cell that tiles this one, of those with no more paired anions. So the film is also started from that lowest slab, strained to fit, and relaxed and run in the same way as the search's. It ends 0.14 J/m² lower, so the work of separation, the film's bare levels and the dipole are that film's. The field that carries the film's band edges to the interface in the joined cell is still fitted with the search's own film. Band edges are those of the unstrained bulk crystals in HSE06, plus any spin–orbit shift, lined up by the atoms' potentials in each slab's middle, and followed to the interface along any field there. The spin–orbit shifts of Gd₂Ti₂O₇ are from r²SCAN in VASP.", "check_against_measurements": {"summary": "The valence offsets were compared with published measurements on 103 pairs, whatever face was measured, and the conduction offsets on 40, many of them derived from measured gaps. They were 0.91 and 0.93 eV off (root mean square). Half of the valence offsets were within 0.38 eV, but 19 missed by over 1 eV, and the worst by 3.9 eV. Sorted afterwards, those with a face that is said to be made neutral by a partly filled plane, or with a warning of a field, did no better than predicting no change, and those with a gap of over 6 eV were about 1.2 eV off. The work and the dipole are unchecked. About a fifth of the library was added after this comparison: most of its magnets, ordered alloys and semimetals, every crystal of over 24 atoms, and those with Pr, Nd or a noble gas.", "properties": {"valence offset": {"bar": "missed, with a mean error in a change of 0.92 eV, against a bar of 0.35 and 1.76 for predicting no change", "least_change_taken_as_resolved": "0.95 eV"}, "conduction offset": {"bar": "missed, with a mean error in a change of 0.70 eV, against a bar of 0.35 and 1.42 for predicting no change", "least_change_taken_as_resolved": "0.95 eV"}}}, "known_limit": "Where our DFT code holds a lanthanide's 4f shell in the core, it uses pslibrary's PAW files with an added f projector. That projector was set by agreement with VASP, so a repeat in VASP isn't wholly independent. Our DFT code often warns that a k-mesh, which is shifted off Γ, lacks the crystal's symmetry. For 107 bulk crystals with that warning, the HSE06 gaps were within 0.1 eV of VASP's. Its effect on the slabs is untested.", "warnings": ["The 4f electrons of Gd are held in the core, as for a trivalent atom, by pslibrary's PAW files with an added f projector that was set by agreement with VASP.", "Nothing tests how far the two crystals would react in time, or whether this interface could be grown. Other faces, endings or oxygen contents can give very different values."], "caution": "Some of these results are doubtful; see the notes after them.", "substrate": {"formula": "BN", "space_group": "F-43m", "lattice_lengths_A": [3.611, 3.611, 3.611], "face": "(100)", "cells_in_the_ending": 2, "outer_planes_before_relaxing": "B, N₂ at 0.9 Å, B₂ at 1.8 Å, N₂ at 2.7 Å", "on_the_relaxed_bare_face": "each element's outermost atom lies at a depth of 0.0 Å for B and 0.4 Å for N", "hse06_gap_eV": 5.79, "r2scan_rvv10_gap_without_spin_orbit_coupling_eV": 4.96, "spin_orbit_coupling_included": false, "bare_ionisation_energy_eV": 6.35, "bare_electron_affinity_eV": 0.56}, "film": {"formula": "Gd2Ti2O7", "space_group": "Fd-3m", "lattice_lengths_A": [10.132, 10.132, 10.132], "face": "(100)", "cells_in_the_ending": 1, "outer_planes_before_relaxing": "O₂, GdTi at 1.3 Å, O at 2.1 Å, O₃ at 2.5 Å (the cut goes through a plane of O₅, and leaves it partly filled, with O₂)", "on_the_relaxed_bare_face": "each element's outermost atom lies at a depth of 0.0 Å for O, 1.2 Å for Gd and 1.3 Å for Ti", "note": "The lattice lengths are the unstrained crystal's, and the bare levels the strained film's.", "hse06_gap_eV": 4.49, "r2scan_rvv10_gap_without_spin_orbit_coupling_eV": 3.29, "spin_orbit_coupling_included": true, "bare_ionisation_energy_eV": 7.28, "bare_electron_affinity_eV": 2.79}, "fit": "1 cell of Gd₂Ti₂O₇(100) on 8 of BN(100), with [01-1] along [001], in 52.1 Å² and 216 atoms; the film is strained by +0.8% and +0.8% in the plane and −0.4% along its normal", "values": {"valence_offset_eV": -2.77, "conduction_offset_eV": -4.07, "work_of_separation_J_per_m2": 2.55, "shortest_distance_across_A": 1.38, "interface_dipole_eV": -1.85, "alignment": "staggered (type II), with the lower conduction edge in Gd₂Ti₂O₇ and the higher valence edge in BN"}, "standard_errors": {}, "definitions": {"valence_offset_eV": "The film's valence edge less the substrate's.", "conduction_offset_eV": "The film's conduction edge less the substrate's.", "work_of_separation_J_per_m2": "The energy to part the interface into two relaxed slabs, with the film still strained.", "shortest_distance_across_A": "The shortest distance between an atom of the substrate and one of the film.", "interface_dipole_eV": "How far joining raises the film's levels against the substrate's, from where a common vacuum level puts them."}, "search": ["the learned potential PET-MAD, with D3's dispersion, relaxed 48 placings of 4 pairs of endings, and has a work of separation of 3.33 J/m² for this one, against its own bare slabs", "BN(100) is made neutral by a partly filled outer plane, and ends, before relaxing and in 2 cells of its face, in B, N₂ at 0.9 Å, B₂ at 1.8 Å, N₂ at 2.7 Å", "Gd₂Ti₂O₇ ends, before relaxing and in one cell of its face, in O₂, GdTi at 1.3 Å, O at 2.1 Å, O₃ at 2.5 Å (the cut goes through a plane of O₅, and leaves it partly filled, with O₂)", "the potential has no spin, and was given Y in place of Gd"], "other_endings": null, "bonding": "shortest distance across 1.38 Å (O–B, the film's atom first); contacts within 1.17 times their covalent radii and 0.7 Å of both atoms' shortest: O–B 7.7 per nm² at 1.38–1.47 Å, Ti–N 3.8 per nm² at 2.02–2.15 Å, Gd–N 5.8 per nm² at 2.22–2.91 Å", "structure": {"cell_A": [[5.106, 5.106, 0.0], [-5.106, 5.106, 0.0], [0.0, 0.0, 50.4]], "symbols": "B N N B B N N B B N N B B N N B B N N B B N N B B N N B B N N B B N N B B N N B B N N B B N N B B N N B B N N B B N N B B N N B B N N B B N N B B N N B B N N B B N N B B N N B B N N B B N N B B N N B B N N B B N N B B N N B B N N B B N N B B N N B B N N B O O Gd Ti O O O O O Gd Gd Ti Ti O O O O O O O Gd Gd Ti Ti O O O O O O O Gd Gd Ti Ti O O O O O O O Gd Gd Ti Ti O O O O O O O Gd Gd Ti Ti O O O O O O O Gd Gd Ti Ti O O O O O O O Gd Gd Ti Ti O O O O O Gd Ti O O", "substrate_atoms": 128, "positions_from_the_learned_potential_A": [[5.1, 5.11, 7.42], [-0.0, 3.84, 7.8], [-0.0, 1.27, 7.8], [-1.28, 3.83, 8.71], [-1.28, 1.28, 8.71], [-1.26, 2.55, 9.61], [1.26, 2.55, 9.61], [-5.11, 5.11, 10.52], [0.0, 2.55, 10.52], [0.0, 3.83, 11.41], [0.0, 1.28, 11.41], [-1.28, 3.83, 12.31], [-1.28, 1.28, 12.31], [-1.28, 2.55, 13.22], [1.28, 2.55, 13.22], [0.0, 0.0, 14.12], [-0.0, 2.55, 14.12], [-0.0, 3.83, 15.02], [0.0, 1.28, 15.02], [1.28, 1.28, 15.92], [-1.28, 1.28, 15.92], [-1.28, 2.55, 16.83], [1.28, 2.55, 16.83], [-0.0, 10.21, 17.73], [-0.0, 2.54, 17.73], [0.0, 3.83, 18.61], [-0.01, 1.24, 18.62], [-3.83, 6.38, 19.57], [3.83, 6.34, 19.56], [-1.19, 2.53, 20.39], [1.26, 2.54, 20.39], [0.07, 2.64, 21.11], [2.55, 7.66, 7.42], [-2.55, 6.39, 7.8], [-2.55, 3.82, 7.8], [1.28, 1.28, 8.71], [-3.83, 3.83, 8.71], [-3.82, 5.11, 9.61], [-1.29, 5.11, 9.61], [-2.55, 2.55, 10.52], [-2.55, 5.11, 10.52], [-2.55, 6.38, 11.41], [-2.55, 3.83, 11.41], [1.28, 1.28, 12.31], [-3.83, 3.83, 12.31], [-3.83, 5.11, 13.22], [-1.28, 5.11, 13.22], [-2.55, 2.55, 14.12], [-2.55, 5.11, 14.12], [-2.55, 6.38, 15.02], [-2.55, 3.83, 15.02], [-1.28, 3.83, 15.92], [-3.83, 3.83, 15.92], [-3.83, 5.11, 16.83], [-1.28, 5.11, 16.83], [2.55, 7.66, 17.73], [-2.55, 5.11, 17.73], [-2.55, 6.39, 18.61], [-2.54, 3.82, 18.62], [-1.27, 3.82, 19.51], [-3.82, 3.87, 19.56], [-3.77, 5.12, 20.42], [-1.3, 5.08, 20.41], [-2.57, 5.25, 21.14], [2.55, 2.55, 7.42], [2.55, 6.39, 7.8], [2.55, 3.82, 7.8], [1.28, 6.38, 8.71], [1.28, 3.83, 8.71], [1.29, 5.11, 9.61], [3.82, 5.11, 9.61], [-2.55, 7.66, 10.52], [2.55, 5.11, 10.52], [2.55, 6.38, 11.41], [2.55, 3.83, 11.41], [1.28, 6.38, 12.31], [1.28, 3.83, 12.31], [1.28, 5.11, 13.22], [3.83, 5.11, 13.22], [2.55, 2.55, 14.12], [2.55, 5.11, 14.12], [2.55, 6.38, 15.02], [2.55, 3.83, 15.02], [3.83, 3.83, 15.92], [1.28, 3.83, 15.92], [1.28, 5.11, 16.83], [3.83, 5.11, 16.83], [-2.55, 7.66, 17.74], [2.55, 5.1, 17.74], [2.55, 6.38, 18.63], [2.54, 3.83, 18.63], [-1.28, 8.93, 19.58], [1.28, 3.79, 19.54], [1.24, 5.09, 20.48], [3.72, 5.09, 20.48], [2.51, 4.93, 21.21], [-0.0, 5.11, 7.42], [-0.0, 8.95, 7.8], [-0.0, 6.38, 7.8], [3.83, 3.83, 8.71], [-1.28, 6.38, 8.71], [-1.26, 7.66, 9.61], [1.26, 7.66, 9.61], [0.0, 5.11, 10.52], [0.0, 7.66, 10.52], [0.0, 8.94, 11.41], [-0.0, 6.38, 11.41], [3.83, 3.83, 12.31], [-1.28, 6.38, 12.31], [-1.28, 7.66, 13.22], [1.28, 7.66, 13.22], [0.0, 5.11, 14.12], [-0.0, 7.66, 14.12], [-0.0, 8.94, 15.02], [-0.0, 6.38, 15.02], [1.28, 6.38, 15.92], [-1.28, 6.38, 15.92], [-1.28, 7.66, 16.83], [1.28, 7.66, 16.83], [0.01, 5.1, 17.72], [0.0, 7.67, 17.74], [0.0, 8.96, 18.62], [0.01, 6.37, 18.61], [1.27, 6.39, 19.53], [-1.28, 6.41, 19.52], [-1.23, 7.67, 20.38], [1.26, 7.69, 20.4], [-0.01, 7.59, 21.08], [1.2, 1.69, 42.98], [3.43, 3.92, 42.98], [-5.02, 5.05, 42.08], [2.27, 2.85, 42.09], [1.19, 3.93, 40.96], [-1.06, 1.08, 40.74], [-1.26, 8.22, 40.68], [-3.08, 6.38, 40.7], [-3.86, 3.88, 40.24], [0.08, 2.5, 39.59], [2.63, 5.04, 39.59], [-0.09, 7.84, 39.41], [-2.72, 5.21, 39.41], [-1.24, 6.37, 38.63], [1.31, 3.81, 38.23], [1.36, 6.76, 38.49], [-3.87, 5.99, 38.24], [-1.63, 3.77, 38.5], [-0.86, 9.0, 38.24], [-1.25, 1.27, 37.72], [-0.01, 5.12, 37.13], [2.54, 2.58, 37.0], [-5.07, 5.09, 36.89], [-2.47, 2.48, 37.14], [-3.82, 3.84, 36.26], [-1.27, 6.39, 35.79], [-1.26, 3.37, 35.8], [3.84, 4.32, 35.79], [1.76, 6.4, 35.79], [0.82, 1.28, 35.79], [1.29, 3.84, 35.32], [0.01, 7.67, 34.53], [-2.54, 5.12, 34.53], [0.01, 2.57, 34.53], [2.56, 5.12, 34.53], [-1.26, 1.29, 33.74], [-3.82, 3.84, 33.27], [1.28, 1.76, 33.26], [1.3, 5.93, 33.26], [3.37, 3.84, 33.27], [-0.8, 3.85, 33.27], [-1.27, 6.4, 32.8], [0.01, 0.01, 32.01], [-2.54, 2.57, 32.0], [0.01, 5.12, 32.01], [2.56, 2.56, 32.01], [1.29, 3.84, 31.22], [-1.27, 1.29, 30.74], [-1.26, 8.48, 30.75], [-1.27, 4.32, 30.75], [-3.35, 6.4, 30.74], [0.82, 6.39, 30.74], [-3.82, 3.84, 30.27], [0.01, 2.56, 29.48], [2.56, 5.12, 29.48], [0.01, 7.67, 29.48], [-2.54, 5.12, 29.48], [-1.26, 6.4, 28.69], [1.29, 3.84, 28.22], [1.28, 6.87, 28.22], [-3.81, 5.93, 28.21], [-1.74, 3.84, 28.23], [-0.8, 8.96, 28.22], [-1.27, 1.29, 27.75], [0.03, 5.13, 26.97], [-2.52, 7.63, 27.07], [-5.02, 5.1, 26.99], [-2.53, 2.55, 27.11], [-3.78, 3.83, 26.34], [-1.28, 6.45, 25.87], [-1.17, 3.41, 25.78], [4.02, 4.24, 25.47], [1.73, 6.29, 25.69], [0.85, 1.27, 25.56], [1.55, 3.64, 25.27], [0.13, 7.55, 24.58], [-2.53, 5.05, 24.63], [-0.0, 2.72, 24.57], [2.67, 5.1, 24.57], [-1.24, 1.37, 24.03], [-3.35, 3.4, 23.67], [2.27, 4.97, 22.62], [-0.11, 3.1, 22.45], [-0.23, 5.06, 24.02], [2.69, 7.32, 22.23], [-0.19, 5.14, 22.15], [-2.26, 5.51, 22.46], [0.08, 7.02, 22.37]], "relaxed_positions_A": [[5.1, 5.11, 7.42], [-0.0, 3.84, 7.8], [-0.0, 1.27, 7.8], [-1.28, 3.83, 8.71], [-1.28, 1.28, 8.71], [-1.26, 2.55, 9.61], [1.26, 2.55, 9.61], [-5.11, 5.11, 10.52], [0.0, 2.55, 10.52], [0.0, 3.83, 11.41], [0.0, 1.28, 11.41], [-1.28, 3.83, 12.31], [-1.28, 1.28, 12.31], [-1.28, 2.55, 13.22], [1.28, 2.55, 13.22], [0.0, 0.0, 14.12], [0.0, 2.55, 14.12], [0.0, 3.83, 15.02], [0.0, 1.28, 15.02], [1.28, 1.28, 15.92], [-1.28, 1.28, 15.92], [-1.28, 2.55, 16.83], [1.28, 2.55, 16.83], [-0.0, 10.21, 17.73], [-0.0, 2.54, 17.73], [0.0, 3.84, 18.61], [-0.01, 1.25, 18.63], [-3.83, 6.38, 19.55], [3.82, 6.35, 19.55], [-1.19, 2.53, 20.38], [1.27, 2.55, 20.39], [0.07, 2.61, 21.1], [2.55, 7.66, 7.42], [-2.55, 6.39, 7.8], [-2.55, 3.82, 7.8], [1.28, 1.28, 8.71], [-3.83, 3.83, 8.71], [-3.82, 5.11, 9.61], [-1.29, 5.11, 9.61], [-2.55, 2.55, 10.52], [-2.55, 5.11, 10.52], [-2.55, 6.38, 11.41], [-2.55, 3.83, 11.41], [1.28, 1.28, 12.31], [-3.83, 3.83, 12.31], [-3.83, 5.11, 13.22], [-1.28, 5.11, 13.22], [-2.55, 2.55, 14.12], [-2.55, 5.11, 14.12], [-2.55, 6.38, 15.02], [-2.55, 3.83, 15.02], [-1.28, 3.83, 15.92], [-3.83, 3.83, 15.92], [-3.83, 5.11, 16.83], [-1.28, 5.11, 16.83], [2.55, 7.66, 17.73], [-2.55, 5.11, 17.73], [-2.54, 6.39, 18.62], [-2.55, 3.82, 18.62], [-1.27, 3.82, 19.5], [-3.82, 3.87, 19.56], [-3.78, 5.13, 20.45], [-1.31, 5.07, 20.43], [-2.57, 5.31, 21.16], [2.55, 2.55, 7.42], [2.55, 6.39, 7.8], [2.55, 3.82, 7.8], [1.28, 6.38, 8.71], [1.28, 3.83, 8.71], [1.29, 5.11, 9.61], [3.82, 5.11, 9.61], [-2.55, 7.66, 10.52], [2.55, 5.11, 10.52], [2.55, 6.38, 11.41], [2.55, 3.83, 11.41], [1.28, 6.38, 12.31], [1.28, 3.83, 12.31], [1.28, 5.11, 13.22], [3.83, 5.11, 13.22], [2.55, 2.55, 14.12], [2.55, 5.11, 14.12], [2.55, 6.38, 15.02], [2.55, 3.83, 15.02], [3.83, 3.83, 15.92], [1.28, 3.83, 15.92], [1.28, 5.11, 16.83], [3.83, 5.11, 16.83], [-2.55, 7.66, 17.73], [2.55, 5.1, 17.73], [2.54, 6.38, 18.64], [2.55, 3.83, 18.64], [-1.28, 8.93, 19.57], [1.27, 3.8, 19.52], [1.24, 5.09, 20.53], [3.71, 5.09, 20.53], [2.5, 4.87, 21.24], [-0.0, 5.11, 7.42], [-0.0, 8.95, 7.8], [-0.0, 6.38, 7.8], [3.83, 3.83, 8.71], [-1.28, 6.38, 8.71], [-1.26, 7.66, 9.61], [1.26, 7.66, 9.61], [0.0, 5.11, 10.52], [0.0, 7.66, 10.52], [0.0, 8.94, 11.41], [0.0, 6.38, 11.41], [3.83, 3.83, 12.31], [-1.28, 6.38, 12.31], [-1.28, 7.66, 13.22], [1.28, 7.66, 13.22], [0.0, 5.11, 14.12], [0.0, 7.66, 14.12], [0.0, 8.94, 15.02], [0.0, 6.38, 15.02], [1.28, 6.38, 15.92], [-1.28, 6.38, 15.92], [-1.28, 7.66, 16.83], [1.28, 7.66, 16.83], [0.0, 5.11, 17.72], [0.0, 7.67, 17.74], [0.0, 8.96, 18.64], [0.01, 6.37, 18.63], [1.27, 6.4, 19.53], [-1.28, 6.42, 19.53], [-1.22, 7.67, 20.41], [1.25, 7.7, 20.41], [0.0, 7.59, 21.1], [1.17, 1.82, 43.04], [3.4, 4.04, 43.04], [-5.05, 5.17, 42.14], [2.24, 2.98, 42.15], [1.16, 4.05, 41.02], [-1.09, 1.2, 40.8], [-1.3, 8.34, 40.75], [-3.11, 6.5, 40.76], [-3.89, 4.0, 40.31], [0.05, 2.62, 39.65], [2.6, 5.16, 39.65], [-0.12, 7.97, 39.47], [-2.75, 5.33, 39.47], [-1.27, 6.49, 38.69], [1.28, 3.94, 38.29], [1.33, 6.89, 38.55], [-3.9, 6.11, 38.3], [-1.66, 3.89, 38.56], [-0.89, 9.12, 38.3], [-1.28, 1.39, 37.78], [-0.04, 5.24, 37.19], [2.51, 2.71, 37.06], [-5.1, 5.22, 36.96], [-2.5, 2.6, 37.2], [-3.85, 3.97, 36.32], [-1.3, 6.52, 35.85], [-1.29, 3.49, 35.86], [3.8, 4.44, 35.86], [1.72, 6.52, 35.85], [0.78, 1.41, 35.85], [1.25, 3.97, 35.38], [-0.02, 7.79, 34.59], [-2.58, 5.24, 34.59], [-0.02, 2.69, 34.59], [2.53, 5.24, 34.59], [-1.3, 1.41, 33.8], [-3.85, 3.96, 33.33], [1.25, 1.88, 33.33], [1.26, 6.05, 33.32], [3.33, 3.96, 33.33], [-0.83, 3.97, 33.33], [-1.3, 6.52, 32.86], [-0.02, 0.13, 32.07], [-2.57, 2.69, 32.07], [-0.02, 5.24, 32.07], [2.53, 2.69, 32.07], [1.26, 3.97, 31.28], [-1.3, 1.41, 30.81], [-1.29, 8.6, 30.81], [-1.3, 4.44, 30.81], [-3.38, 6.52, 30.8], [0.78, 6.51, 30.8], [-3.85, 3.97, 30.33], [-0.02, 2.69, 29.54], [2.53, 5.24, 29.55], [-0.02, 7.79, 29.55], [-2.58, 5.24, 29.54], [-1.3, 6.52, 28.75], [1.25, 3.96, 28.28], [1.25, 6.99, 28.28], [-3.84, 6.05, 28.28], [-1.77, 3.96, 28.29], [-0.83, 9.08, 28.29], [-1.3, 1.41, 27.81], [0.03, 5.2, 26.91], [-2.5, 7.77, 27.11], [-5.05, 5.32, 26.99], [-2.57, 2.7, 27.13], [-3.84, 3.95, 26.34], [-1.29, 6.57, 25.82], [-1.27, 3.5, 25.85], [3.94, 4.35, 25.59], [1.67, 6.44, 25.69], [0.8, 1.4, 25.66], [1.46, 3.8, 25.4], [0.13, 7.79, 24.6], [-2.61, 5.21, 24.59], [-0.08, 2.95, 24.54], [2.65, 5.22, 24.61], [-1.27, 1.46, 24.12], [-3.29, 3.48, 23.6], [2.31, 4.9, 22.69], [-0.08, 3.07, 22.43], [-0.34, 4.88, 24.03], [2.69, 7.25, 22.19], [-0.21, 5.12, 22.12], [-2.24, 5.7, 22.44], [0.14, 6.98, 22.39]], "largest_force_eV_per_A": 0.095}, "notes_on_the_results": {"warnings": ["BN's bare levels, and so the dipole, are those of its partly filled plane, and may be far from a real surface's. So may the line-up, where the crystals hardly bond.", "Alone, the slab of Gd₂Ti₂O₇ has states deep in its gap, as a face that isn't fully reconstructed does. Its bare levels, the dipole and the work may therefore be far from a real surface's, and so may the line-up where the crystals hardly bond.", "The joined cell has next to no gap in r²SCAN, so the offsets depend on how the states there are filled.", "The joined cell has rearranged, moving an atom of O in Gd₂Ti₂O₇ by 2.3 Å, and another search could end elsewhere.", "The crystals have begun to react or mix, and the values include that. These atoms have lost at least half of their shortest bonds to their own crystal, and are bonded to the other: 1 O of Gd₂Ti₂O₇ (from Ti to B).", "Alone, the slab of Gd₂Ti₂O₇ has rearranged, moving an atom of O by 2.5 Å. Its bare levels are that slab's, and the work is measured against it.", "The joined cell is the search's own, and wasn't started again from the lower bare film, so it may not be the lowest. A lower one would have a higher work, and could have another line-up and dipole.", "The comparison with measurements had each search's own bare slabs and joined cell, so it doesn't test a work that is found this way.", "1 more pair of endings gave no result in DFT."], "why_null": "Values of other_endings that aren't known to be sound are left out."}, "run_times": ["structure search with the learned potential PET-MAD and D3 (216 atoms): 1,161 s on 16 vCPUs (AMD EPYC).", "r²SCAN+rVV10 potentials and edges of a bulk crystal in our DFT code (2 atoms): 5 s on 16 vCPUs (AMD EPYC).", "HSE06 band edges of a bulk crystal in our DFT code (2 atoms): 6 s on 16 vCPUs (AMD EPYC).", "r²SCAN+rVV10 potentials and edges of a bulk crystal in our DFT code (22 atoms): 9 s on 16 vCPUs (AMD EPYC).", "HSE06 band edges of a bulk crystal in our DFT code (22 atoms): 91 s on 60 vCPUs (AMD EPYC).", "r²SCAN+rVV10 relaxation of a slab in our DFT code, 4 runs (88 to 216 atoms): 170 to 3,935 s each on 16 vCPUs (AMD EPYC).", "r²SCAN+rVV10 single point of a slab in our DFT code, 4 runs (88 to 216 atoms): 187 to 2,521 s each on 16 vCPUs (AMD EPYC, Intel Xeon).", "r²SCAN+rVV10 relaxation of a slab in our DFT code, 2 runs (128 atoms): 95 to 98 s each on 16 vCPUs (AMD EPYC).", "r²SCAN+rVV10 single point of a slab in our DFT code, 2 runs (128 atoms): 34 to 48 s each on 16 vCPUs (AMD EPYC).", "r²SCAN+rVV10 relaxation of the film that starts from the table's slab in our DFT code (88 atoms): 306 s on 16 vCPUs (Intel Xeon).", "r²SCAN+rVV10 single point of the film that starts from the table's slab in our DFT code (88 atoms): 380 s on 16 vCPUs (Intel Xeon).", "HSE06 band edges of BN, at listed points and over the zone, in our DFT code (2 atoms): 7 s on 16 vCPUs (AMD EPYC).", "HSE06 band edges of Gd₂Ti₂O₇, at listed points and over the zone, in our DFT code (22 atoms): 23 s on 16 vCPUs (AMD EPYC)."]}